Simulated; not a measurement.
{"reaction": "MoO2I2 + HCOOH → MoO2(HCOO)I + HI", "what": "Protolysis in the gas: the HCOO of HCOOH takes the place of I on Mo, and that leaves with its H.", "abbreviations": {"HCOO": "formate"}, "about": "One reaction of two uncharged molecules in the gas. The first is a precursor for atomic layer or chemical vapour deposition, a fragment of one or the product of its earlier exchanges, and the other a co-reactant, etchant, by-product or radical that it may meet. Such reactions run where doses overlap, and are only analogues of those on a surface. The reaction was listed by rule, so the same pair may react faster in another way, and its molecules may never have been made. Each is taken as a monomer, though some, such as BH3 and many of Al's, dimerise. Formulas show which atoms are joined, and no multiple bonds.", "method": {"program": "PySCF 2.15.1, in Gaussian basis sets with density fitting. Elements beyond Kr have scalar-relativistic core potentials, and lighter ones no relativity.", "search": "The learned potential OrbMol-v2 searched each molecule's shapes, conformers and spins. It sought the path from random guesses with the bonds half made, and by drawing the free molecules together, and followed each saddle down on both sides. Isomers of one complex are taken to interconvert freely.", "structures": "The lowest few forms of each molecule and the lowest path's saddles were relaxed in ωB97X-D3(BJ), in def2-TZVP with def2-SVP on C and H. So were that path's intermediates, and the reactants' complex and the deepest one where the potential binds them by over 34 kJ/mol, in one whole spin. That functional also gave the harmonic vibrations (by finite differences), the dipoles, the Mayer bond orders and the Hirshfeld charges, whose free atoms are spherical, spin-restricted Hartree–Fock ones.", "energies": "Single points on those structures in def2-TZVPD, with no counterpoise correction. ωB97M-V is the main method, and each molecule has the spin that is lowest in it. Open shells are unrestricted, and so is a singlet saddle, pair's complex or molecule with a partly filled d shell, where ωB97X-D3(BJ) finds that lower. Those states were tested for stability only in that functional, from which the others start. The d⁰ molecules of Cr, Ru and Os were tested too, unless a doubt says otherwise, but are taken as open shells only where all four functionals prefer that by 8 kJ/mol or more, since exact exchange favours it. Other singlet molecules are restricted and untested. r²SCAN has no exact exchange, and usually puts barriers too low. Spin–orbit coupling is left out, but for the levels of free O, OH and halogen atoms, which are from separate first-order PBE0 runs in our DFT code.", "CCSD(T)": "On restricted Hartree–Fock orbitals with a frozen core, in def2-TZVPP, plus MP2's change on going to def2-QZVPP. It isn't extrapolated to a complete basis. Transition metals' outer s and p shells, and the d shells of Ga to Br and In to I, are correlated in these valence bases with no counterpoise correction, which overbinds their saddles and complexes (by up to 26 kJ/mol, or 39%, in a few tests in MP2).", "thermal_terms": "Ideal gases at 1 bar, of rigid rotors with unscaled harmonic vibrations, each in one conformer. The entropy of modes under about 100 cm⁻¹ is damped by Grimme's formula. All the methods share these terms.", "rates": "Transition-state theory from the free reactants over each saddle, with Eckart's tunnelling. That is in series with their meeting, as hard spheres 5 Å across, and with the products' parting, by detailed balance with such a meeting (or for a single product, with its falling apart at kT/h). They're forward rates, in the limit of high pressure, with any complex in a steady state. An error of 10 kJ/mol changes one eightfold at 300 °C. The shared entropies' error can be tenfold too, and isn't in the spread."}, "known_errors": ["Against measurements on small molecules, ωB97M-V missed three of our five marks. Its reaction enthalpies are off by 7 kJ/mol on average (8%) in 27 cases with no transition metal, which passed, and by 20 (24%) in 14 with one, which missed. Its 16 rates of abstraction are off threefold on average, which passed. Its 12 other rates are off twentyfold, and their changes between like cases by 106%, which missed. The worst are its only two of transition metals: Ti(NMe2)4 with NH3 is ten million times too slow, for no known reason, and Fe(CO)4 with H2, which changes spin, 20,000 times too fast. Its 20 activation energies are off by 7 kJ/mol (42%), which missed. In that order CCSD(T), which lacks that Ti case, is off by 6%, 16%, elevenfold, eightfold and 21%. Four more cases have no calculated rate. Nearly all the rates are of silanes and germanes, and none is of Mo, W, Ru, Rh or Ir, nor of an exchange between centres, a silylation, an addition to an oxo or a transfer of O.", "In 47 random cases with a rate, most of them small, a separate search from other random starts gave one over ten times higher in 1 (2%), by 300,000 times, and over ten times lower in 2.", "DFT refines only the potential's lowest saddle for a stage, unless that fails. "], "molecules": {"MoO2I2": {"spin": "singlet", "reacting_bonds": ["Mo–I 2.57 Å, order 1.12"], "charges_e": ["Mo +0.75"], "dipole_D": 1.74, "symmetry_number": 2}, "HCOOH": {"spin": "singlet", "reacting_bonds": ["H–O 0.97 Å, order 0.95"], "dipole_D": 1.52, "symmetry_number": 1}, "MoO2(HCOO)I": {"spin": "singlet", "reacting_bonds": ["Mo–O 2.14 Å, order 0.49; summed over that group's 2 donor atoms, 0.97"], "charges_e": ["Mo +0.88"], "dipole_D": 3.43, "symmetry_number": 1}, "HI": {"spin": "singlet", "reacting_bonds": ["H–I 1.61 Å, order 0.99"], "dipole_D": 0.51, "symmetry_number": 1}}, "reaction_enthalpy_at_298_K_kJ_mol": {"ωB97M-V": 19.2, "PW6B95-D3(BJ)": 33.1, "PBE0-D3(BJ)": 36.6, "r²SCAN-D4": 25.6, "CCSD(T)": 25.9, "range": "17.4 kJ/mol, 62% of their mean size", "signs": "agree"}, "of_which_zero_point_kJ_mol": -13.3, "reaction_entropy_at_298_K_J_mol_K": -21.5, "ωB97M-V_reaction_free_energy_at_1_bar_kJ_mol": {"100 °C": 27.3, "200 °C": 29.4, "300 °C": 31.3, "400 °C": 33.1}, "paths": [{"whole_spin": "singlet", "tries": 192, "path": "The lowest found. A lower one may exist.", "stages": [{"saddle_between": "the reactants' complex and the products' complex, by descents in DFT", "imaginary_mode_cm-1": "121i", "enthalpy_over_the_free_reactants_at_298_K_kJ_mol": {"ωB97M-V": 46.0, "PW6B95-D3(BJ)": 51.2, "PBE0-D3(BJ)": 47.9, "r²SCAN-D4": 41.3, "CCSD(T)": 49.0, "range": "9.9 kJ/mol, 21% of their mean size", "signs": "agree"}, "of_which_zero_point_kJ_mol": -10.9, "entropy_at_298_K_J_mol_K": -166.2, "parting": ["Mo–I 3.03 Å, order 0.47", "H–O 1.76 Å, order 0.09"], "forming": ["Mo–O 1.97 Å, order 0.58; summed over that group's 2 donor atoms, 0.60", "H–I 1.65 Å, order 0.86"], "charge_on_the_first_reactants_atoms_e": 0.15, "structure_Å": "Mo 0.00 0.00 0.00; I -2.06 1.47 0.63; I 2.14 -1.82 -1.15; O 1.21 1.14 -0.10; O 0.25 -0.92 1.37; O -0.93 -0.76 -1.57; C -0.84 -0.78 -2.88; H -1.81 -0.98 -3.37; O 0.18 -0.64 -3.52; H 1.54 -1.22 -2.56"}], "lowest_complexes_found": [{"what": "the reactants' complex", "enthalpy_over_the_free_reactants_at_298_K_kJ_mol": {"ωB97M-V": -45.4, "PW6B95-D3(BJ)": -42.0, "PBE0-D3(BJ)": -43.0, "r²SCAN-D4": -45.2, "range": "3.4 kJ/mol, 8% of their mean size", "signs": "agree"}, "entropy_at_298_K_J_mol_K": -167.2, "parting": ["Mo–I 2.60 Å, order 1.13", "H–O 0.99 Å, order 0.91"], "forming": ["Mo–O 2.44 Å, order 0.23", "H–I 4.28 Å, order 0.00"], "charge_on_the_first_reactants_atoms_e": -0.09}]}], "rates": {"°C": [100, 200, 300, 400], "log10_rate_constant_cm3_per_molecule_and_s": {"ωB97M-V": [-21.6, -20.1, -19.1, -18.4], "PW6B95-D3(BJ)": [-22.3, -20.7, -19.6, -18.8], "PBE0-D3(BJ)": [-21.9, -20.3, -19.3, -18.5], "r²SCAN-D4": [-21.0, -19.6, -18.7, -18.0], "CCSD(T)": [-22.0, -20.4, -19.4, -18.6], "range": [1.3, 1.1, 0.9, 0.8]}, "ωB97M-V_log10_chance_per_collision": [-12.1, -10.7, -9.7, -9.0], "ωB97M-V_limited_at_300_°C_by": "a saddle", "ωB97M-V_tunnelling_factor_at_the_highest_saddle": [1.0, 1.0, 1.0, 1.0]}, "run_times": ["search over shapes, conformers and spins, with the learned potential OrbMol-v2, 4 runs (2 to 8 atoms): 7 to 28 s each on 4 vCPUs (AMD EPYC, Intel Xeon).", "ωB97X-D3(BJ) relaxations and vibrations, and single points in four functionals, in PySCF, 2 runs (5 to 8 atoms): 438 to 740 s each on 8 vCPUs (AMD EPYC).", "ωB97X-D3(BJ) relaxations and vibrations, and single points in four functionals, in PySCF, 2 runs (2 to 5 atoms): 11 to 63 s each on 4 vCPUs (AMD EPYC).", "search for a reaction's path, with the learned potential OrbMol-v2, 2 runs (10 atoms): 347 to 468 s each on 16 vCPUs (AMD EPYC).", "ωB97X-D3(BJ) saddle search and vibrations, and single points in four functionals, in PySCF (10 atoms): 3,294 s on 8 vCPUs (AMD EPYC).", "ωB97X-D3(BJ) relaxation of a complex, its vibrations, and single points in four functionals, in PySCF (10 atoms): 1,156 s on 8 vCPUs (AMD EPYC).", "CCSD(T) in a triple-zeta basis, and MP2 in that and a quadruple-zeta one, in PySCF (10 atoms): 3,910 s on 32 vCPUs (Intel Xeon).", "CCSD(T) in a triple-zeta basis, and MP2 in that and a quadruple-zeta one, in PySCF (5 atoms): 1,362 s on 8 vCPUs (AMD EPYC).", "CCSD(T) in a triple-zeta basis, and MP2 in that and a quadruple-zeta one, in PySCF, 2 runs (2 to 5 atoms): 5 to 26 s each on 4 vCPUs (AMD EPYC).", "CCSD(T) in a triple-zeta basis, and MP2 in that and a quadruple-zeta one, in PySCF (8 atoms): 1,022 s on 16 vCPUs (AMD EPYC)."]}